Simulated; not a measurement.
{"formula": "Ag10Ge3S11", "space_group": "P-1", "property": "Bader charges", "method": {"name": "r²SCAN, with Bader's analysis of the density", "program": "our DFT code", "known_error": "In our tests on over 100 crystals, our DFT code's and VASP's mean charges of an element differed by 0.01 e in the median, and by about 0.3 e at most, in perchlorates, where our DFT code's match a calculation with all the electrons."}, "notes": ["Sites are numbered by element in the order of the structure's list, and are given only where an element's atoms differ by 0.05 e or more.", "A Bader charge is not an oxidation state: in a salt it's usually smaller, and in an alloy it also counts how the atoms share the space.", "Our own script averages the atoms' charges, and gives any maximum of the density on a bond between two like atoms of a non-metal or metalloid to those atoms.", "The remaining notes are on the crystal's structure and ground state.", "r²SCAN puts Cu's and Ag's filled d levels too high, so such a compound's gap is typically 0.6 to 1.1 eV too narrow, and can close."], "structure": {"cell": {"a": 6.477, "b": 12.462, "c": 13.691, "alpha": 69.1, "beta": 80.61, "gamma": 79.34}, "sites": [["Ag", "2i", 0.0079, 0.265, 0.3139], ["Ag", "2i", 0.061, 0.6894, 0.4701], ["Ag", "2i", 0.1016, 0.9652, 0.6527], ["Ag", "2i", 0.209, 0.5831, 0.0335], ["Ag", "2i", 0.2369, 0.4003, 0.8299], ["Ag", "2i", 0.29, 0.8373, 0.1227], ["Ag", "2i", 0.2838, 0.3591, 0.6298], ["Ag", "2i", 0.3201, 0.0258, 0.8994], ["Ag", "2i", 0.3316, 0.7312, 0.8104], ["Ag", "2i", 0.3995, 0.9653, 0.2949], ["Ge", "2i", 0.1953, 0.181, 0.0641], ["Ge", "2i", 0.2982, 0.5154, 0.3017], ["Ge", "2i", 0.4849, 0.2067, 0.4598], ["S", "2i", 0.0261, 0.3349, 0.1064], ["S", "2i", 0.0302, 0.5277, 0.6614], ["S", "2i", 0.1062, 0.0135, 0.1808], ["S", "2i", 0.1089, 0.2057, 0.9057], ["S", "2i", 0.1823, 0.8682, 0.5148], ["S", "2i", 0.2819, 0.1532, 0.6133], ["S", "2i", 0.3228, 0.6872, 0.3084], ["S", "2i", 0.3951, 0.1719, 0.3283], ["S", "2i", 0.4554, 0.8217, 0.9462], ["S", "2i", 0.4757, 0.4971, 0.1537], ["S", "2i", 0.4842, 0.3977, 0.4341]], "relaxed_in": "r²SCAN", "starting_structure": "a guess, made by putting other elements into another crystal's structure, and relaxing or resizing it with learned potentials"}, "values": {"mean_charges_e": {"Ag": 0.42, "Ge": 1.41, "S": -0.77}, "charges_of_unlike_sites_e": {"Ag1": 0.41, "Ag2": 0.45, "Ag3": 0.44, "Ag4": 0.42, "Ag5": 0.41, "Ag6": 0.44, "Ag7": 0.45, "Ag8": 0.36, "Ag9": 0.42, "Ag10": 0.44, "S1": -0.74, "S2": -0.76, "S3": -0.76, "S4": -0.76, "S5": -0.78, "S6": -0.78, "S7": -0.79, "S8": -0.79, "S9": -0.75, "S10": -0.76, "S11": -0.8}, "mean_basin_volumes_Å3": {"Ag": 20.3, "Ge": 12.5, "S": 24.0}}, "ground_state": {"method": "r²SCAN", "program": "our DFT code", "energy_above_hull_meV_per_atom": 1, "magnetic_order": "none"}, "run_times": {"this_property": ["Our DFT code, r²SCAN single point with Bader charges (48 atoms, 48 k-points): 1.9 min on 16 vCPUs (Intel Xeon)."]}}